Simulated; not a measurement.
{"material": "P6₃/mmc Ta₂GaC(0001) on P-3m1 Pr₂O₂S(0001)", "family": "metals on semiconductors and insulators", "design": {"substrate": "Pr2O2S", "film": "Ta2GaC", "fit": 1}, "method": "One abrupt interface between two stoichiometric slabs in vacuum, at 0 K, with the film strained to the substrate. Indices are on the axes of each space group's standard setting. Each crystal was relaxed beforehand in r²SCAN+rVV10 in VASP. The learned potential PET-MAD ranked its faces and endings, and with D3 chose the arrangement, and but for magnetic metals and some other magnets set the film's thinning and inner displacements and each slab's far face, which DFT holds as they are. r²SCAN+rVV10 in our DFT code (PAW, 480 eV, dipole correction) relaxed up to 6 Å on each side of the interface, and the same atoms of each slab alone, for up to three pairs of endings. The values are those of the pair with the highest work of separation less the cost of its two cuts, which is the potential's less what the bare slabs gain in DFT. Band edges are those of the unstrained bulk crystals in HSE06, plus any spin–orbit shift from r²SCAN in VASP, lined up by the atoms' potentials in each slab's middle, and followed to the interface along any field there.", "check_against_measurements": {"summary": "The barriers were compared with published measurements on 249 pairs, whatever face was measured and with a pair's two barriers related by its measured gap, and were 0.45 eV off for electrons and 0.53 for holes (root mean square), with the largest misses on wide gaps. Their differences between two substrates under one metal beat predicting none, though for electrons only narrowly without the gaps of over 5 eV, but those between two metals on one substrate didn't: they were 0.44 eV off against 0.38, though 70% of those measured at 0.2 eV or more had the right sign. The works were compared with those of 62 pairs, mostly from liquid drops on ceramics or glass and then raised by 28% (the median by which the solid metals' calculated surface energies exceed their liquids' measured surface tensions), and were 0.76 J/m² too high on average, most of all on nitrides, SiC and diamond, and their differences were worse than predicting none (1.04 against 0.54 J/m²). The dipole is unchecked. Where two metals' barriers were calculated to differ by 0.65 eV or more, the measured difference was typically a third of that, so a ranking of metals is the calculation's, and may not hold in real contacts. The 25 electron barriers that were calculated at 0.6 eV or less, with 1.5 eV or more for holes, were 0.5 eV too low on average. About a fifth of the library was added after this comparison: most of its magnets, ordered alloys and semimetals, every crystal of over 24 atoms, and those with Pr, Nd or a noble gas. Eleven electron barriers with those metals, seven of them Cr's, were then 0.77 eV off, or 0.43 without Cr on BN, which was 2.2 eV too low. Three more were stopped unfinished.", "properties": {"electron barrier": {"bar": "missed, with an error in a change of substrate of 0.63 eV, against a bar of 0.40 and 1.31 for predicting no change", "least_change_taken_as_resolved": "0.65 eV"}, "hole barrier": {"bar": "missed, with an error in a change of substrate of 0.80 eV, against a bar of 0.40 and 1.71 for predicting no change", "least_change_taken_as_resolved": "0.8 eV"}}, "failed": {"a barrier's change between two metals on one substrate": "an error of 0.44 eV, against a bar of 0.40 and 0.38 for predicting no change", "work of separation": "an error in a change of 1.04 J/m², against a bar of 0.45 and 0.54 for predicting no change"}}, "known_limit": "Against measurements of liquid metals on crystals with a gap, this method's works of separation did worse than predicting no change. They are those of ideal, clean faces, and can be many times the measured ones, above all on diamond, SiC and nitrides.", "warnings": ["The 4f electrons of Pr are held in the core, as for a trivalent atom, by pslibrary's PAW files with an added f projector that was set by agreement with VASP.", "In real Pr₂O₂S, 4f levels can lie inside this gap, which may then be narrower by over 1 eV, with a higher valence edge, and neither code has them.", "Nothing tests how far the two crystals would react in time, or whether this interface could be grown. Other faces, endings or oxygen contents can give very different values."], "substrate": {"formula": "Pr2O2S", "space_group": "P-3m1", "lattice_lengths_A": [3.997, 3.997, 6.865], "face": "(0001)", "cells_in_the_ending": 1, "outer_planes_before_relaxing": "O, Pr at 0.6 Å, S at 2.5 Å", "on_the_relaxed_bare_face": "each element's outermost atom lies at a depth of 0.0 Å for O, 0.6 Å for Pr and 2.5 Å for S", "hse06_gap_eV": 3.88, "r2scan_rvv10_gap_without_spin_orbit_coupling_eV": 3.16, "spin_orbit_coupling_included": true, "bare_ionisation_energy_eV": 5.63, "bare_electron_affinity_eV": 1.76}, "film": {"formula": "Ta2GaC", "space_group": "P6_3/mmc", "lattice_lengths_A": [3.097, 3.097, 13.534], "face": "(0001)", "cells_in_the_ending": 1, "outer_planes_before_relaxing": "Ta, C at 1.2 Å, Ta at 2.5 Å", "on_the_relaxed_bare_face": "each element's outermost atom lies at a depth of 0.0 Å for Ta, 1.2 Å for C and 4.7 Å for Ga", "note": "The lattice lengths are the unstrained crystal's, and the bare levels the strained film's.", "bare_work_function_eV": 5.18}, "fit": "7 cells of Ta₂GaC(0001) on 4 of Pr₂O₂S(0001), with [1-540] along [11-20], in 55.3 Å² and 116 atoms; the film is strained by −2.4% and −2.4% in the plane and +2.2% along its normal", "values": {"electron_barrier_eV": 0.69, "hole_barrier_eV": 3.19, "work_of_separation_J_per_m2": 1.98, "shortest_distance_across_A": 2.1, "interface_dipole_eV": 2.73}, "standard_errors": {}, "definitions": {"electron_barrier_eV": "The substrate's conduction edge less the Fermi level.", "hole_barrier_eV": "The Fermi level less the substrate's valence edge.", "work_of_separation_J_per_m2": "The energy to part the interface into two relaxed slabs, with the film still strained.", "shortest_distance_across_A": "The shortest distance between an atom of the substrate and one of the film.", "interface_dipole_eV": "How far joining raises the film's levels against the substrate's, from where a common vacuum level puts them."}, "search": ["the learned potential PET-MAD, with D3's dispersion, relaxed 32 placings of 2 pairs of endings, and has a work of separation of 2.10 J/m² for this one", "Pr₂O₂S ends, before relaxing and in one cell of its face, in O, Pr at 0.6 Å, S at 2.5 Å", "Ta₂GaC ends, before relaxing and in one cell of its face, in Ta, C at 1.2 Å, Ta at 2.5 Å", "the potential has no spin, and was given La in place of Pr"], "other_endings": ["in the same DFT with Ta₂GaC ending in Ga, Ta at 2.1 Å, which ranks 0.85 J/m² behind: electron barrier 1.42 eV, hole barrier 2.46 eV, dipole +1.32 eV and work of separation 1.21 J/m², with a bare work function of 4.50 eV for Ta₂GaC and Ga–O nearest across (its joined cell's furthest atom, of O, moved 0.68 Å)"], "bonding": "shortest distance across 2.10 Å (Ta–O, the film's atom first); contacts within 1.17 times their covalent radii and 0.7 Å of both atoms' shortest: Ta–O 14.5 per nm² at 2.10–2.42 Å", "structure": {"cell_A": [[7.994, 0.0, 0.0], [-3.997, 6.923, 0.0], [0.0, 0.0, 46.08]], "symbols": "O Pr S Pr O O Pr S Pr O O Pr S Pr O O Pr S Pr O O Pr S Pr O O Pr S Pr O O Pr S Pr O O Pr S Pr O O Pr S Pr O O Pr S Pr O O Pr S Pr O O Pr S Pr O Ga Ta C Ta Ga Ta C Ta Ga Ta C Ta Ga Ta C Ta Ga Ta C Ta Ga Ta C Ta Ga Ta C Ta Ga Ta C Ta Ga Ta C Ta Ga Ta C Ta Ga Ta C Ta Ga Ta C Ta Ga Ta C Ta Ga Ta C Ta", "substrate_atoms": 60, "positions_from_the_learned_potential_A": [[-0.0, 2.3, 6.62], [1.99, 1.15, 7.2], [7.99, 0.0, 9.18], [-0.01, 2.31, 11.15], [2.0, 1.15, 11.81], [-0.0, 2.31, 13.58], [2.0, 1.15, 14.2], [0.0, 0.0, 16.12], [-0.0, 2.31, 18.05], [2.0, 1.15, 18.67], [-0.0, 2.31, 20.44], [1.99, 1.16, 21.06], [-3.96, 6.91, 23.03], [0.08, 2.26, 24.89], [1.6, 0.77, 26.37], [-2.0, 5.77, 6.62], [-0.01, 4.61, 7.2], [5.99, 3.46, 9.18], [-2.0, 5.77, 11.15], [-0.0, 4.62, 11.81], [-2.0, 5.77, 13.58], [-0.0, 4.62, 14.2], [-2.0, 3.46, 16.12], [-2.0, 5.77, 18.05], [-0.0, 4.62, 18.67], [-2.0, 5.77, 20.44], [-0.0, 4.62, 21.05], [6.01, 3.41, 23.08], [-1.96, 5.58, 25.01], [0.2, 4.41, 25.54], [3.99, 2.3, 6.62], [5.99, 1.15, 7.2], [3.99, 0.0, 9.18], [3.99, 2.31, 11.15], [6.0, 1.15, 11.81], [4.0, 2.31, 13.58], [6.0, 1.15, 14.2], [4.0, -0.0, 16.12], [4.0, 2.31, 18.05], [6.0, 1.15, 18.67], [4.0, 2.31, 20.44], [5.99, 1.15, 21.06], [3.91, 0.09, 23.11], [4.01, 2.47, 24.96], [6.16, 1.35, 26.34], [1.99, 5.77, 6.62], [3.99, 4.61, 7.2], [1.99, 3.46, 9.18], [1.99, 5.77, 11.15], [4.0, 4.62, 11.81], [2.0, 5.77, 13.58], [4.0, 4.62, 14.2], [2.0, 3.46, 16.12], [2.0, 5.77, 18.05], [4.0, 4.62, 18.67], [2.0, 5.77, 20.44], [4.0, 4.61, 21.06], [2.02, 3.45, 23.04], [1.91, 5.84, 24.85], [3.8, 4.83, 25.58], [3.34, 0.45, 39.46], [2.77, 2.11, 37.28], [4.48, 1.78, 36.01], [3.33, 0.46, 34.72], [2.76, 2.1, 32.53], [3.36, 0.46, 30.39], [4.47, 1.78, 29.08], [2.69, 2.07, 27.84], [1.06, 2.43, 39.46], [0.48, 4.08, 37.28], [2.19, 3.75, 36.01], [1.05, 2.44, 34.72], [0.48, 4.08, 32.53], [1.04, 2.47, 30.35], [2.18, 3.76, 29.02], [0.43, 4.2, 27.61], [-3.51, 6.39, 39.46], [-0.09, 1.12, 37.28], [1.62, 0.79, 36.01], [-3.52, 6.39, 34.72], [-0.09, 1.11, 32.53], [-3.56, 6.38, 30.37], [1.62, 0.81, 29.17], [-0.08, 1.1, 27.82], [-1.23, 4.41, 39.46], [-1.8, 6.06, 37.28], [-0.09, 5.73, 36.01], [-1.23, 4.41, 34.72], [-1.8, 6.06, 32.53], [-1.23, 4.39, 30.34], [-0.09, 5.74, 29.09], [-1.81, 6.14, 27.95], [6.2, 1.44, 39.46], [5.62, 3.1, 37.28], [-0.66, 2.76, 36.01], [6.19, 1.45, 34.72], [5.62, 3.09, 32.53], [6.19, 1.44, 30.38], [-0.64, 2.77, 29.05], [5.66, 3.03, 27.82], [1.63, 5.4, 39.46], [5.05, 0.13, 37.28], [2.77, 6.72, 36.01], [1.62, 5.4, 34.72], [5.05, 0.13, 32.53], [1.64, 5.39, 30.3], [2.78, 6.7, 29.03], [5.09, 0.17, 27.82], [3.91, 3.42, 39.46], [3.34, 5.07, 37.28], [5.05, 4.74, 36.01], [3.9, 3.42, 34.72], [3.34, 5.07, 32.53], [3.91, 3.44, 30.33], [5.05, 4.74, 29.06], [3.41, 4.95, 27.65]], "relaxed_positions_A": [[-0.0, 2.3, 6.62], [1.99, 1.15, 7.2], [7.99, 0.0, 9.18], [-0.01, 2.31, 11.15], [2.0, 1.15, 11.81], [0.0, 2.31, 13.58], [2.0, 1.15, 14.2], [0.0, 0.0, 16.12], [0.0, 2.31, 18.05], [2.0, 1.15, 18.67], [0.0, 2.31, 20.44], [1.99, 1.16, 21.07], [-3.98, 6.92, 22.97], [0.07, 2.24, 24.86], [1.55, 0.69, 26.3], [-2.0, 5.77, 6.62], [-0.01, 4.61, 7.2], [5.99, 3.46, 9.18], [-2.0, 5.77, 11.15], [0.0, 4.62, 11.81], [-2.0, 5.77, 13.58], [0.0, 4.62, 14.2], [-2.0, 3.46, 16.12], [-2.0, 5.77, 18.05], [0.0, 4.62, 18.67], [-2.0, 5.77, 20.44], [-0.0, 4.62, 21.07], [6.02, 3.4, 23.0], [-1.94, 5.57, 24.9], [0.16, 4.43, 25.44], [3.99, 2.3, 6.62], [5.99, 1.15, 7.2], [3.99, 0.0, 9.18], [3.99, 2.31, 11.15], [6.0, 1.15, 11.81], [4.0, 2.31, 13.58], [6.0, 1.15, 14.2], [4.0, 0.0, 16.12], [4.0, 2.31, 18.05], [6.0, 1.15, 18.67], [4.0, 2.31, 20.44], [5.99, 1.15, 21.07], [3.93, 0.1, 23.04], [4.04, 2.5, 24.92], [6.17, 1.23, 26.2], [1.99, 5.77, 6.62], [3.99, 4.61, 7.2], [1.99, 3.46, 9.18], [1.99, 5.77, 11.15], [4.0, 4.62, 11.81], [2.0, 5.77, 13.58], [4.0, 4.62, 14.2], [2.0, 3.46, 16.12], [2.0, 5.77, 18.05], [4.0, 4.62, 18.67], [2.0, 5.77, 20.44], [4.0, 4.61, 21.07], [2.03, 3.45, 23.0], [1.88, 5.85, 24.81], [3.83, 4.93, 25.52], [3.33, 0.44, 39.38], [2.76, 2.09, 37.2], [4.47, 1.76, 35.93], [3.32, 0.44, 34.63], [2.75, 2.09, 32.45], [3.34, 0.44, 30.29], [4.46, 1.78, 28.99], [2.68, 2.05, 27.75], [1.05, 2.42, 39.38], [0.47, 4.07, 37.2], [2.18, 3.74, 35.93], [1.04, 2.42, 34.63], [0.47, 4.07, 32.45], [1.03, 2.45, 30.26], [2.17, 3.76, 28.92], [0.45, 4.17, 27.52], [-3.52, 6.37, 39.38], [-0.1, 1.1, 37.2], [1.61, 0.77, 35.93], [-3.53, 6.38, 34.63], [-0.1, 1.1, 32.45], [-3.56, 6.36, 30.27], [1.59, 0.78, 29.09], [-0.08, 1.1, 27.77], [-1.24, 4.39, 39.38], [-1.81, 6.05, 37.2], [-0.1, 5.72, 35.93], [-1.24, 4.4, 34.63], [-1.81, 6.04, 32.45], [-1.24, 4.38, 30.24], [-0.09, 5.72, 28.98], [-1.81, 6.13, 27.87], [6.18, 1.43, 39.38], [5.61, 3.08, 37.2], [-0.67, 2.75, 35.93], [6.18, 1.43, 34.63], [5.61, 3.08, 32.45], [6.17, 1.42, 30.28], [-0.64, 2.75, 28.97], [5.67, 3.02, 27.74], [1.62, 5.38, 39.38], [5.04, 0.11, 37.2], [2.75, 6.71, 35.93], [1.61, 5.39, 34.63], [5.04, 0.11, 32.45], [1.6, 5.38, 30.2], [2.77, 6.66, 28.94], [5.09, 0.18, 27.75], [3.9, 3.4, 39.38], [3.33, 5.06, 37.2], [5.04, 4.73, 35.93], [3.89, 3.41, 34.63], [3.32, 5.06, 32.45], [3.88, 3.42, 30.23], [5.05, 4.72, 28.97], [3.41, 4.94, 27.58]], "largest_force_eV_per_A": 0.074}, "run_times": ["structure search with the learned potential PET-MAD and D3 (116 atoms): 174 s on 16 vCPUs (AMD EPYC).", "r²SCAN+rVV10 potentials and edges of a bulk crystal in our DFT code (5 atoms): 5 s on 16 vCPUs (AMD EPYC).", "HSE06 band edges of a bulk crystal in our DFT code (5 atoms): 16 s on 16 vCPUs (AMD EPYC).", "r²SCAN+rVV10 relaxation of a slab in our DFT code, 5 runs (56 to 116 atoms): 59 to 323 s each on 16 vCPUs (AMD EPYC, Intel Xeon).", "r²SCAN+rVV10 single point of a slab in our DFT code, 2 runs (116 atoms): 312 to 315 s each on 60 vCPUs (Intel Xeon).", "r²SCAN+rVV10 single point of a slab in our DFT code, 3 runs (56 to 60 atoms): 58 to 133 s each on 16 vCPUs (AMD EPYC, Intel Xeon)."]}